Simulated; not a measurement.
{"material": "I4₁/a SrWO₄(101) on P6₃/mmc CaIn₂P₂(0001)", "family": "junctions of semiconductors and insulators", "design": {"substrate": "CaIn2P2", "film": "SrWO4", "fit": 1}, "method": "One abrupt interface between two stoichiometric slabs in vacuum, at 0 K, with the film strained to the substrate. Indices are on the axes of each space group's standard setting. Each crystal was relaxed beforehand in r²SCAN+rVV10 in VASP. The learned potential PET-MAD ranked its faces and endings, and with D3 chose the arrangement, and but for magnetic metals and some other magnets set the film's thinning and inner displacements and each slab's far face, which DFT holds as they are. r²SCAN+rVV10 in our DFT code (PAW, 480 eV, dipole correction) relaxed up to 6 Å on each side of the interface, and the same atoms of each slab alone, for up to three pairs of endings. The values are those of the pair with the highest work of separation less the cost of its two cuts, which is the potential's less what the bare slabs gain in DFT. Band edges are those of the unstrained bulk crystals in HSE06, plus any spin–orbit shift from r²SCAN in VASP, lined up by the atoms' potentials in each slab's middle, and followed to the interface along any field there.", "check_against_measurements": {"summary": "The valence offsets were compared with published measurements on 103 pairs, whatever face was measured, and the conduction offsets on 40, many of them derived from measured gaps. They were 0.91 and 0.93 eV off (root mean square). Half of the valence offsets were within 0.38 eV, but 19 missed by over 1 eV, and the worst by 3.9 eV. Sorted afterwards, those with a face that is said to be made neutral by a partly filled plane, or with a warning of a field, did no better than predicting no change, and those with a gap of over 6 eV were about 1.2 eV off. The work and the dipole are unchecked. About a fifth of the library was added after this comparison: most of its magnets, ordered alloys and semimetals, every crystal of over 24 atoms, and those with Pr, Nd or a noble gas.", "properties": {"valence offset": {"bar": "missed, with a mean error in a change of 0.92 eV, against a bar of 0.35 and 1.76 for predicting no change", "least_change_taken_as_resolved": "0.95 eV"}, "conduction offset": {"bar": "missed, with a mean error in a change of 0.70 eV, against a bar of 0.35 and 1.42 for predicting no change", "least_change_taken_as_resolved": "0.95 eV"}}}, "known_limit": "Our DFT code often warns that a k-mesh, which is shifted off Γ, lacks the crystal's symmetry. For 107 bulk crystals with that warning, the HSE06 gaps were within 0.1 eV of VASP's. Its effect on the slabs is untested.", "warnings": ["Nothing tests how far the two crystals would react in time, or whether this interface could be grown. Other faces, endings or oxygen contents can give very different values."], "caution": "Some of these results are doubtful; see the notes after them.", "substrate": {"formula": "CaIn2P2", "space_group": "P6_3/mmc", "lattice_lengths_A": [4.036, 4.036, 17.422], "face": "(0001)", "cells_in_the_ending": 1, "outer_planes_before_relaxing": "In, P at 1.2 Å, Ca at 3.0 Å", "on_the_relaxed_bare_face": "each element's outermost atom lies at a depth of 0.0 Å for In, 1.6 Å for P and 3.6 Å for Ca", "hse06_gap_eV": 1.14, "r2scan_rvv10_gap_without_spin_orbit_coupling_eV": 0.86, "spin_orbit_coupling_included": true, "bare_ionisation_energy_eV": 4.58, "bare_electron_affinity_eV": 3.43}, "film": {"formula": "SrWO4", "space_group": "I4_1/a", "lattice_lengths_A": [5.406, 5.406, 11.843], "face": "(101)", "cells_in_the_ending": 1, "outer_planes_before_relaxing": "SrO, O at 0.5 Å, O at 0.9 Å, WO at 1.4 Å", "on_the_relaxed_bare_face": "each element's outermost atom lies at a depth of 0.0 Å for O, 0.3 Å for Sr and 1.2 Å for W", "note": "The lattice lengths are the unstrained crystal's, and the bare levels the strained film's.", "hse06_gap_eV": 5.95, "r2scan_rvv10_gap_without_spin_orbit_coupling_eV": 4.91, "spin_orbit_coupling_included": true, "bare_ionisation_energy_eV": 6.61, "bare_electron_affinity_eV": 0.66}, "fit": "2 cells of SrWO₄(101) on 5 of CaIn₂P₂(0001), with [11-1] along [1-100], in 70.5 Å² and 171 atoms; the film is strained by +3.4% and −3.1% in the plane and +0.2% along its normal", "values": {"valence_offset_eV": -3.97, "conduction_offset_eV": 0.84, "work_of_separation_J_per_m2": 0.53, "shortest_distance_across_A": 2.27, "interface_dipole_eV": -1.93, "alignment": "straddling (type I), with the lower conduction edge in CaIn₂P₂ and the higher valence edge in CaIn₂P₂"}, "standard_errors": {}, "definitions": {"valence_offset_eV": "The film's valence edge less the substrate's.", "conduction_offset_eV": "The film's conduction edge less the substrate's.", "work_of_separation_J_per_m2": "The energy to part the interface into two relaxed slabs, with the film still strained.", "shortest_distance_across_A": "The shortest distance between an atom of the substrate and one of the film.", "interface_dipole_eV": "How far joining raises the film's levels against the substrate's, from where a common vacuum level puts them."}, "search": ["the learned potential PET-MAD, with D3's dispersion, relaxed 32 placings, and has a work of separation of 0.57 J/m² for this one", "CaIn₂P₂ ends, before relaxing and in one cell of its face, in In, P at 1.2 Å, Ca at 3.0 Å", "SrWO₄ ends, before relaxing and in one cell of its face, in SrO, O at 0.5 Å, O at 0.9 Å, WO at 1.4 Å"], "other_endings": [], "bonding": "shortest distance across 2.27 Å (O–In, the film's atom first); contacts within 1.17 times their covalent radii and 0.7 Å of both atoms' shortest: O–In 2.8 per nm² at 2.27–2.33 Å, Sr–In 4.3 per nm² at 3.15–3.28 Å", "structure": {"cell_A": [[0.0, 6.99, 0.0], [-10.089, -3.495, 0.0], [0.0, 0.0, 57.6]], "symbols": "In P Ca P In In P Ca P In In P Ca P In In P Ca P In In P Ca P In In P Ca P In In P Ca P In In P Ca P In In P Ca P In In P Ca P In In P Ca P In In P Ca P In In P Ca P In In P Ca P In In P Ca P In Sr O O O W O O W O O O Sr Sr O O O W O O W O O O Sr Sr O O O W O O W O O O Sr Sr O O O W O O W O O O Sr Sr O O O W O O W O O O Sr Sr O O O W O O W O O O Sr Sr O O O W O O W O O O Sr Sr O O O W O O W O O O Sr", "substrate_atoms": 75, "positions_from_the_learned_potential_A": [[-6.05, 1.16, 6.67], [-8.07, 2.33, 7.93], [-8.07, 0.0, 9.66], [-6.05, 1.16, 11.47], [-8.07, 2.33, 12.65], [-8.07, 2.33, 15.43], [-6.05, 1.16, 16.61], [-8.07, -0.0, 18.4], [-8.07, 2.33, 20.19], [-6.05, 1.16, 21.36], [-6.05, 1.16, 24.14], [-8.07, 2.33, 25.32], [-8.07, 0.04, 27.1], [-6.01, 1.2, 28.81], [-7.91, 2.46, 30.18], [-2.02, 1.16, 6.67], [-4.03, 2.33, 7.93], [-4.03, 0.0, 9.66], [-2.02, 1.16, 11.47], [-4.04, 2.33, 12.65], [-4.04, 2.33, 15.43], [-2.02, 1.16, 16.61], [-4.04, -0.0, 18.4], [-4.04, 2.33, 20.19], [-2.02, 1.16, 21.36], [-2.02, 1.16, 24.14], [-4.04, 2.33, 25.32], [-4.02, -0.04, 27.14], [-1.95, 1.12, 29.04], [-3.99, 2.29, 29.95], [-4.04, 4.66, 6.67], [-6.05, -1.16, 7.93], [-6.05, 3.5, 9.66], [-4.04, 4.66, 11.47], [-6.05, -1.16, 12.65], [-6.05, -1.16, 15.43], [-4.04, 4.66, 16.61], [-6.05, 3.49, 18.4], [-6.05, -1.16, 20.19], [-4.04, 4.66, 21.36], [-4.04, 4.66, 24.14], [-6.05, -1.16, 25.32], [-6.06, 3.52, 27.08], [-4.11, 4.64, 28.94], [-6.29, -1.06, 30.12], [-8.07, -2.33, 6.67], [-10.09, -1.16, 7.93], [-10.09, -3.49, 9.66], [-8.07, -2.33, 11.47], [0.0, 2.33, 12.65], [0.0, 2.33, 15.43], [-8.07, -2.33, 16.61], [0.0, 0.0, 18.4], [0.0, 2.33, 20.19], [-8.07, -2.33, 21.36], [-8.07, -2.33, 24.14], [0.0, 2.33, 25.32], [-0.02, 6.93, 27.11], [-8.11, -2.33, 28.63], [-9.93, -1.19, 29.97], [-0.0, 4.66, 6.67], [-2.02, 5.83, 7.93], [-2.02, 3.5, 9.66], [0.0, 4.66, 11.47], [-2.02, 5.82, 12.65], [-2.02, 5.82, 15.43], [0.0, 4.66, 16.61], [-2.02, 3.49, 18.4], [-2.02, 5.82, 20.19], [0.0, 4.66, 21.36], [0.0, 4.66, 24.14], [-2.02, 5.82, 25.32], [-2.0, 3.5, 27.16], [-10.04, 1.16, 29.0], [-2.14, 5.69, 30.26], [-3.26, -0.19, 50.62], [-9.1, 2.74, 50.93], [-4.74, 1.76, 50.45], [-6.88, -0.03, 49.98], [-4.74, 3.38, 49.73], [-6.43, 3.93, 49.45], [-4.48, -0.73, 48.61], [-6.11, -0.01, 48.4], [-8.84, 1.62, 48.2], [-5.95, 1.61, 47.66], [-2.1, 0.77, 47.31], [-7.6, 3.55, 47.19], [-4.02, 1.93, 45.96], [-4.55, -0.51, 45.84], [-5.67, 3.9, 45.47], [-7.82, 2.19, 45.07], [-5.53, -1.48, 44.71], [-2.09, 0.99, 44.44], [-5.35, 1.41, 43.77], [-6.96, 2.13, 43.51], [-4.67, -1.55, 43.14], [-6.82, 3.74, 42.75], [-7.93, 1.15, 42.37], [-3.42, 0.46, 42.26], [-4.89, 4.04, 41.03], [-5.42, 1.6, 40.91], [-1.49, 0.76, 40.54], [-3.65, -0.94, 40.14], [-6.4, 0.63, 39.78], [-8.01, 1.36, 39.51], [-6.22, 3.52, 38.85], [-2.79, 5.98, 38.58], [-5.54, 0.56, 38.21], [-2.65, 0.61, 37.82], [-8.81, 3.28, 37.44], [-4.3, 2.57, 37.35], [-5.76, -0.77, 36.1], [-6.2, 3.75, 35.96], [-7.44, 1.17, 35.71], [-4.5, 1.18, 34.9], [-7.28, 2.76, 34.93], [-3.83, 5.19, 34.7], [-1.9, 0.62, 33.76], [-3.59, 1.06, 33.38], [-6.46, 2.64, 33.39], [-3.7, 2.5, 32.23], [-4.25, -0.21, 32.38], [-0.05, 6.31, 32.67], [-8.3, -1.94, 50.62], [-4.05, 4.49, 50.93], [-9.78, 0.01, 50.45], [-1.84, 1.71, 49.98], [-9.78, 1.63, 49.73], [-1.39, 5.68, 49.45], [-9.53, -2.48, 48.61], [-1.07, 1.74, 48.4], [-3.8, 3.37, 48.2], [-0.91, 3.36, 47.66], [-7.14, -0.98, 47.31], [-2.55, 5.3, 47.19], [-9.07, 0.19, 45.96], [-9.6, -2.25, 45.84], [-0.62, 5.65, 45.47], [-2.78, 3.94, 45.07], [-0.48, 0.27, 44.71], [-7.14, -0.75, 44.44], [-0.31, 3.15, 43.77], [-1.92, 3.87, 43.51], [-9.71, -3.29, 43.14], [-1.78, 5.49, 42.75], [-2.88, 2.9, 42.37], [-8.47, -1.29, 42.26], [-9.94, 2.3, 41.03], [-0.38, 3.35, 40.91], [-6.54, -0.98, 40.54], [-8.69, -2.69, 40.14], [-1.35, 2.38, 39.78], [-2.96, 3.1, 39.51], [-1.18, 5.26, 38.85], [-7.83, 4.24, 38.58], [-0.49, 2.31, 38.21], [-7.69, -1.14, 37.82], [-3.77, 5.02, 37.45], [-9.32, 0.81, 37.36], [-0.72, 0.93, 36.14], [-1.1, 5.48, 35.96], [-2.39, 2.87, 35.68], [-9.6, -0.69, 35.04], [-2.2, 4.49, 34.97], [-8.87, 3.56, 34.6], [-7.03, -1.27, 33.83], [-8.7, -0.74, 33.51], [-1.48, 4.37, 33.37], [-8.63, 0.92, 32.96], [-9.52, -1.66, 32.13], [-5.08, 4.52, 32.72]], "relaxed_positions_A": [[-6.05, 1.16, 6.67], [-8.07, 2.33, 7.93], [-8.07, 0.0, 9.66], [-6.05, 1.16, 11.47], [-8.07, 2.33, 12.65], [-8.07, 2.33, 15.43], [-6.05, 1.16, 16.61], [-8.07, 0.0, 18.4], [-8.07, 2.33, 20.19], [-6.05, 1.16, 21.36], [-6.05, 1.16, 24.14], [-8.07, 2.33, 25.32], [-8.05, 0.06, 27.08], [-5.99, 1.22, 28.83], [-7.81, 2.56, 30.26], [-2.02, 1.16, 6.67], [-4.03, 2.33, 7.93], [-4.03, 0.0, 9.66], [-2.02, 1.16, 11.47], [-4.04, 2.33, 12.65], [-4.04, 2.33, 15.43], [-2.02, 1.16, 16.61], [-4.04, 0.0, 18.4], [-4.04, 2.33, 20.19], [-2.02, 1.16, 21.36], [-2.02, 1.16, 24.14], [-4.04, 2.33, 25.32], [-4.03, -0.03, 27.14], [-1.94, 1.13, 29.06], [-3.98, 2.28, 29.96], [-4.04, 4.66, 6.67], [-6.05, -1.16, 7.93], [-6.05, 3.5, 9.66], [-4.04, 4.66, 11.47], [-6.05, -1.16, 12.65], [-6.05, -1.16, 15.43], [-4.04, 4.66, 16.61], [-6.05, 3.49, 18.4], [-6.05, -1.16, 20.19], [-4.04, 4.66, 21.36], [-4.04, 4.66, 24.14], [-6.05, -1.16, 25.32], [-6.08, 3.52, 27.07], [-4.16, 4.64, 29.01], [-6.39, -1.0, 30.16], [-8.07, -2.33, 6.67], [-10.09, -1.16, 7.93], [-10.09, -3.49, 9.66], [-8.07, -2.33, 11.47], [0.0, 2.33, 12.65], [0.0, 2.33, 15.43], [-8.07, -2.33, 16.61], [0.0, 0.0, 18.4], [0.0, 2.33, 20.19], [-8.07, -2.33, 21.36], [-8.07, -2.33, 24.14], [0.0, 2.33, 25.32], [-0.01, 6.94, 27.11], [-8.12, -2.3, 28.59], [-9.92, -1.18, 29.96], [-0.0, 4.66, 6.67], [-2.02, 5.83, 7.93], [-2.02, 3.5, 9.66], [0.0, 4.66, 11.47], [-2.02, 5.82, 12.65], [-2.02, 5.82, 15.43], [0.0, 4.66, 16.61], [-2.02, 3.49, 18.4], [-2.02, 5.82, 20.19], [0.0, 4.66, 21.36], [0.0, 4.66, 24.14], [-2.02, 5.82, 25.32], [-2.0, 3.51, 27.15], [-10.03, 1.19, 29.07], [-2.13, 5.69, 30.16], [-3.26, -0.26, 50.57], [-9.1, 2.67, 50.88], [-4.74, 1.68, 50.4], [-6.89, -0.11, 49.93], [-4.74, 3.3, 49.68], [-6.44, 3.86, 49.4], [-4.48, -0.8, 48.56], [-6.11, -0.08, 48.35], [-8.84, 1.55, 48.15], [-5.95, 1.54, 47.61], [-2.1, 0.7, 47.26], [-7.6, 3.48, 47.14], [-4.02, 1.86, 45.91], [-4.55, -0.58, 45.8], [-5.67, 3.83, 45.42], [-7.82, 2.12, 45.02], [-5.53, -1.55, 44.66], [-2.09, 0.92, 44.39], [-5.35, 1.34, 43.73], [-6.96, 2.06, 43.46], [-4.67, -1.62, 43.09], [-6.82, 3.67, 42.7], [-7.93, 1.08, 42.32], [-3.42, 0.39, 42.21], [-4.89, 3.97, 40.98], [-5.42, 1.53, 40.87], [-1.49, 0.69, 40.49], [-3.65, -1.01, 40.1], [-6.4, 0.56, 39.73], [-8.01, 1.28, 39.46], [-6.22, 3.45, 38.8], [-2.79, 5.91, 38.53], [-5.54, 0.49, 38.17], [-2.65, 0.54, 37.77], [-8.83, 3.2, 37.41], [-4.31, 2.5, 37.25], [-5.76, -0.84, 36.04], [-6.26, 3.7, 35.99], [-7.42, 1.11, 35.7], [-4.48, 1.1, 34.95], [-7.28, 2.71, 34.91], [-3.84, 5.1, 34.64], [-1.91, 0.52, 33.73], [-3.59, 1.02, 33.39], [-6.38, 2.58, 33.42], [-3.68, 2.46, 32.26], [-4.28, -0.23, 32.39], [-0.03, 6.29, 32.58], [-8.3, -2.01, 50.57], [-4.05, 4.42, 50.88], [-9.78, -0.06, 50.4], [-1.84, 1.64, 49.93], [-9.78, 1.56, 49.68], [-1.39, 5.61, 49.4], [-9.53, -2.55, 48.56], [-1.07, 1.67, 48.35], [-3.8, 3.3, 48.15], [-0.91, 3.29, 47.61], [-7.15, -1.05, 47.26], [-2.56, 5.22, 47.14], [-9.07, 0.11, 45.91], [-9.6, -2.33, 45.8], [-0.62, 5.57, 45.42], [-2.78, 3.87, 45.02], [-0.48, 0.2, 44.66], [-7.14, -0.83, 44.39], [-0.31, 3.08, 43.73], [-1.92, 3.8, 43.46], [-9.71, -3.37, 43.09], [-1.78, 5.42, 42.7], [-2.88, 2.83, 42.32], [-8.47, -1.36, 42.21], [-9.94, 2.22, 40.98], [-0.38, 3.28, 40.87], [-6.54, -1.05, 40.49], [-8.69, -2.76, 40.1], [-1.35, 2.31, 39.73], [-2.96, 3.03, 39.46], [-1.18, 5.19, 38.8], [-7.83, 4.17, 38.53], [-0.5, 2.24, 38.17], [-7.69, -1.21, 37.77], [-3.77, 4.94, 37.41], [-9.34, 0.74, 37.28], [-0.73, 0.87, 36.06], [-1.16, 5.42, 35.95], [-2.38, 2.8, 35.59], [-9.6, -0.74, 35.02], [-2.2, 4.43, 34.89], [-8.88, 3.47, 34.56], [-7.03, -1.36, 33.83], [-8.68, -0.76, 33.49], [-1.44, 4.35, 33.31], [-8.58, 0.91, 32.99], [-9.54, -1.66, 32.14], [-5.11, 4.49, 32.61]], "largest_force_eV_per_A": 0.068}, "notes_on_the_results": {"warnings": ["Alone, the slab of CaIn₂P₂ has states deep in its gap, as a face that isn't fully reconstructed does. Its bare levels, the dipole and the work may therefore be far from a real surface's, and so may the line-up where the crystals hardly bond.", "The joined cell has next to no gap in r²SCAN, so the offsets depend on how the states there are filled."]}, "run_times": ["structure search with the learned potential PET-MAD and D3 (171 atoms): 258 s on 16 vCPUs (AMD EPYC).", "r²SCAN+rVV10 potentials and edges of a bulk crystal in our DFT code, 2 runs (10 to 12 atoms): 6 to 14 s each on 16 vCPUs (AMD EPYC, Intel Xeon).", "HSE06 band edges of a bulk crystal in our DFT code, 2 runs (10 to 12 atoms): 13 to 15 s each on 16 vCPUs (Intel Xeon).", "r²SCAN+rVV10 relaxation of a slab in our DFT code, 3 runs (75 to 171 atoms): 227 to 1,263 s each on 16 vCPUs (Intel Xeon).", "r²SCAN+rVV10 single point of a slab in our DFT code, 3 runs (75 to 171 atoms): 75 to 459 s each on 16 vCPUs (Intel Xeon)."]}